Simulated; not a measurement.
{"material": "Fm-3m Au(110) on F-43m SiGe(110)", "family": "metals on semiconductors and insulators", "design": {"substrate": "SiGe", "film": "Au", "fit": 1}, "method": "One abrupt interface between two stoichiometric slabs in vacuum, at 0 K, with the film strained to the substrate. Indices are on the axes of each space group's standard setting. Each crystal was relaxed beforehand in r²SCAN+rVV10 in VASP. The learned potential PET-MAD ranked its faces and endings, and with D3 chose the arrangement, and but for magnetic metals and some other magnets set the film's thinning and inner displacements and each slab's far face, which DFT holds as they are. r²SCAN+rVV10 in our DFT code (PAW, 480 eV, dipole correction) relaxed up to 6 Å on each side of the interface, and the same atoms of each slab alone, for up to three pairs of endings. The values are those of the pair with the highest work of separation less the cost of its two cuts, which is the potential's less what the bare slabs gain in DFT. Band edges are those of the unstrained bulk crystals in HSE06, plus any spin–orbit shift from r²SCAN in VASP, lined up by the atoms' potentials in each slab's middle, and followed to the interface along any field there.", "check_against_measurements": {"summary": "The barriers were compared with published measurements on 249 pairs, whatever face was measured and with a pair's two barriers related by its measured gap, and were 0.45 eV off for electrons and 0.53 for holes (root mean square), with the largest misses on wide gaps. Their differences between two substrates under one metal beat predicting none, though for electrons only narrowly without the gaps of over 5 eV, but those between two metals on one substrate didn't: they were 0.44 eV off against 0.38, though 70% of those measured at 0.2 eV or more had the right sign. The works were compared with those of 62 pairs, mostly from liquid drops on ceramics or glass and then raised by 28% (the median by which the solid metals' calculated surface energies exceed their liquids' measured surface tensions), and were 0.76 J/m² too high on average, most of all on nitrides, SiC and diamond, and their differences were worse than predicting none (1.04 against 0.54 J/m²). The dipole is unchecked. Where two metals' barriers were calculated to differ by 0.65 eV or more, the measured difference was typically a third of that, so a ranking of metals is the calculation's, and may not hold in real contacts. The 25 electron barriers that were calculated at 0.6 eV or less, with 1.5 eV or more for holes, were 0.5 eV too low on average. About a fifth of the library was added after this comparison: most of its magnets, ordered alloys and semimetals, every crystal of over 24 atoms, and those with Pr, Nd or a noble gas. Eleven electron barriers with those metals, seven of them Cr's, were then 0.77 eV off, or 0.43 without Cr on BN, which was 2.2 eV too low. Three more were stopped unfinished.", "properties": {"electron barrier": {"bar": "missed, with an error in a change of substrate of 0.63 eV, against a bar of 0.40 and 1.31 for predicting no change", "least_change_taken_as_resolved": "0.65 eV"}, "hole barrier": {"bar": "missed, with an error in a change of substrate of 0.80 eV, against a bar of 0.40 and 1.71 for predicting no change", "least_change_taken_as_resolved": "0.8 eV"}}, "failed": {"a barrier's change between two metals on one substrate": "an error of 0.44 eV, against a bar of 0.40 and 0.38 for predicting no change", "work of separation": "an error in a change of 1.04 J/m², against a bar of 0.45 and 0.54 for predicting no change"}}, "known_limit": "Against measurements of liquid metals on crystals with a gap, this method's works of separation did worse than predicting no change. They are those of ideal, clean faces, and can be many times the measured ones, above all on diamond, SiC and nitrides. Our DFT code often warns that a k-mesh, which is shifted off Γ, lacks the crystal's symmetry. For 107 bulk crystals with that warning, the HSE06 gaps were within 0.1 eV of VASP's. Its effect on the slabs is untested.", "warnings": ["Nothing tests how far the two crystals would react in time, or whether this interface could be grown. Other faces, endings or oxygen contents can give very different values."], "caution": "Some of these results are doubtful; see the notes after them.", "substrate": {"formula": "SiGe", "space_group": "F-43m", "lattice_lengths_A": [5.53, 5.53, 5.53], "face": "(110)", "cells_in_the_ending": 1, "outer_planes_before_relaxing": "SiGe, SiGe at 2.0 Å", "on_the_relaxed_bare_face": "each element's outermost atom lies at a depth of 0.0 Å for Ge and 0.8 Å for Si", "hse06_gap_eV": 1.01, "r2scan_rvv10_gap_without_spin_orbit_coupling_eV": 0.72, "spin_orbit_coupling_included": true, "bare_ionisation_energy_eV": 5.18, "bare_electron_affinity_eV": 4.17}, "film": {"formula": "Au", "space_group": "Fm-3m", "lattice_lengths_A": [4.112, 4.112, 4.112], "face": "(110)", "cells_in_the_ending": 1, "outer_planes_before_relaxing": "Au, Au at 1.5 Å, Au at 2.9 Å", "note": "The lattice lengths are the unstrained crystal's, and the bare levels the strained film's.", "bare_work_function_eV": 5.0}, "fit": "2 cells of Au(110) on 1 of SiGe(110), with [001] along [1-10], in 21.6 Å² and 42 atoms; the film is strained by −4.9% and −4.9% in the plane and +8.4% along its normal", "values": {"electron_barrier_eV": 0.76, "hole_barrier_eV": 0.25, "work_of_separation_J_per_m2": 2.22, "shortest_distance_across_A": 2.36, "interface_dipole_eV": 0.07}, "standard_errors": {}, "definitions": {"electron_barrier_eV": "The substrate's conduction edge less the Fermi level.", "hole_barrier_eV": "The Fermi level less the substrate's valence edge.", "work_of_separation_J_per_m2": "The energy to part the interface into two relaxed slabs, with the film still strained.", "shortest_distance_across_A": "The shortest distance between an atom of the substrate and one of the film.", "interface_dipole_eV": "How far joining raises the film's levels against the substrate's, from where a common vacuum level puts them."}, "search": ["the learned potential PET-MAD, with D3's dispersion, relaxed 32 placings, and has a work of separation of 2.20 J/m² for this one", "SiGe ends, before relaxing and in one cell of its face, in SiGe, SiGe at 2.0 Å", "the far face of SiGe, away from the interface, is capped with hydrogen, which the count of atoms includes"], "other_endings": [], "bonding": "shortest distance across 2.36 Å (Au–Si, the film's atom first); contacts within 1.17 times their covalent radii and 0.7 Å of both atoms' shortest: Au–Si 9.2 per nm² at 2.36–2.67 Å, Au–Ge 4.6 per nm² at 2.57 Å", "structure": {"cell_A": [[3.911, 0.0, 0.0], [0.0, 5.53, 0.0], [0.0, 0.0, 50.4]], "symbols": "Ge Si Ge Si Ge Si Ge Si Ge Si Ge Si Ge Si Ge Si Ge Si Ge Si Ge Si Ge Si H H Au Au Au Au Au Au Au Au Au Au Au Au Au Au Au Au", "substrate_atoms": 26, "positions_from_the_learned_potential_A": [[1.96, 2.75, 8.5], [0.01, 1.4, 8.48], [0.01, 0.0, 10.42], [1.96, 4.15, 10.42], [1.96, 2.77, 12.37], [0.0, 1.38, 12.37], [0.0, 0.0, 14.33], [1.96, 4.15, 14.33], [1.96, 2.77, 16.28], [0.0, 1.38, 16.28], [0.0, 5.53, 18.24], [1.96, 4.15, 18.24], [1.96, 2.77, 20.19], [0.0, 1.38, 20.19], [0.0, 0.0, 22.15], [1.96, 4.15, 22.15], [1.96, 2.77, 24.1], [0.0, 1.38, 24.1], [3.91, 5.53, 26.06], [1.95, 4.14, 26.07], [1.96, 2.75, 28.01], [3.91, 1.39, 28.02], [3.9, 5.47, 29.89], [1.94, 4.09, 30.0], [1.96, 3.64, 7.25], [0.01, 0.52, 7.28], [3.34, 1.61, 43.15], [1.38, 0.23, 41.66], [3.34, 1.61, 40.02], [1.38, 0.23, 38.44], [3.34, 1.62, 36.84], [1.38, 0.23, 35.24], [3.34, 1.62, 33.63], [1.35, 0.3, 32.03], [3.34, 4.38, 43.15], [1.38, 2.99, 41.66], [3.34, 4.38, 40.02], [1.38, 3.0, 38.44], [3.34, 4.38, 36.84], [1.38, 3.0, 35.21], [3.32, 4.4, 33.65], [1.41, 2.99, 32.02]], "relaxed_positions_A": [[1.96, 2.75, 8.5], [0.01, 1.4, 8.48], [0.01, 0.0, 10.42], [1.96, 4.15, 10.42], [1.96, 2.77, 12.37], [0.0, 1.38, 12.37], [0.0, 0.0, 14.33], [1.96, 4.15, 14.33], [1.96, 2.77, 16.28], [0.0, 1.38, 16.28], [0.0, 5.53, 18.24], [1.96, 4.15, 18.24], [1.96, 2.77, 20.19], [0.0, 1.38, 20.19], [0.0, 0.0, 22.15], [1.96, 4.15, 22.15], [1.96, 2.77, 24.1], [0.0, 1.38, 24.1], [3.9, 5.54, 26.07], [1.95, 4.16, 26.06], [1.94, 2.77, 28.01], [3.9, 1.41, 28.03], [3.89, 5.48, 29.9], [1.94, 4.1, 30.01], [1.96, 3.64, 7.25], [0.01, 0.52, 7.28], [3.36, 1.58, 43.09], [1.4, 0.2, 41.6], [3.36, 1.58, 39.96], [1.4, 0.2, 38.38], [3.35, 1.59, 36.79], [1.4, 0.2, 35.22], [3.37, 1.57, 33.61], [1.37, 0.2, 32.04], [3.36, 4.35, 43.09], [1.4, 2.96, 41.6], [3.36, 4.35, 39.96], [1.4, 2.97, 38.38], [3.36, 4.34, 36.79], [1.4, 2.96, 35.17], [3.33, 4.34, 33.62], [1.44, 2.88, 31.96]], "largest_force_eV_per_A": 0.014}, "notes_on_the_results": {"warnings": ["Alone, the slab of SiGe has states deep in its gap, as a face that isn't fully reconstructed does. Its bare levels, the dipole and the work may therefore be far from a real surface's, and so may the line-up where the crystals hardly bond."]}, "run_times": ["structure search with the learned potential PET-MAD and D3 (42 atoms): 73 s on 16 vCPUs (AMD EPYC).", "r²SCAN+rVV10 potentials and edges of a bulk crystal in our DFT code (2 atoms): 3 s on 16 vCPUs (AMD EPYC).", "HSE06 band edges of a bulk crystal in our DFT code (2 atoms): 4 s on 16 vCPUs (AMD EPYC).", "r²SCAN+rVV10 relaxation of a slab in our DFT code, 3 runs (16 to 42 atoms): 23 to 100 s each on 16 vCPUs (AMD EPYC, Intel Xeon).", "r²SCAN+rVV10 single point of a slab in our DFT code, 3 runs (16 to 42 atoms): 9 to 84 s each on 16 vCPUs (AMD EPYC, Intel Xeon)."]}